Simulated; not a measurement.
{"formula": "Sr8Sc", "space_group": "I4/mmm", "property": "magnetic ground state among collinear orders", "method": {"name": "r²SCAN", "program": "dft", "known_error": "On metals with no moment on V to Ni or in an f shell in our tests, it told rightly whether a magnet has a net moment or is an antiferromagnet in 4 of 7, gave moments to 7 of 18 that have no magnetic order, and made weak magnets' moments several times too large. Its competing phases and elements may have used any of our builds. Put on one zero, their energies agreed within 0.13 meV per atom in nine of ten, but about one magnetic run in fifty ended in another state."}, "notes": ["The moments are spins alone, and a site's is that within a sphere whose radius is about 0.4 of its atom's shortest bond.", "A label such as Sr1 counts that element's sites, in the structure's order.", "r²SCAN can give a metal moments that are too large, or that the real one lacks, and can choose the wrong order."], "caution": "Some of these results are doubtful; see the notes after them.", "values": {"magnetic_order": "antiferromagnetic", "kind_of_order_is_decided_in_this_method": true, "net_moment_μB_per_formula_unit": 0.0, "site_moments_μB": {"Sc": [0.96, -0.96], "Sr1": [0.05, -0.05]}, "list_of_orders": [{"order": "the ground state's order (spins opposed in none of the Sc–Sc pairs at 6.14 Å and all at 9.24 Å)", "energy_meV_per_magnetic_atom": -41}, {"order": "parallel spins on Sc", "energy_meV_per_magnetic_atom": 0}, {"order": "spins opposed in none of the Sc–Sc pairs at 6.14 Å and half at 9.24 Å", "energy_meV_per_magnetic_atom": 52}, {"order": "spins opposed in all of the Sc–Sc pairs at 6.14 Å and half at 9.24 Å", "energy_meV_per_magnetic_atom": 62}]}, "structure": {"cell": {"a": 12.399, "c": 6.102}, "sites": [["Sc", "2a", 0, 0, 0], ["Sr", "8h", 0.3436, 0.3436, 0], ["Sr", "8i", 0.3221, 0, 0]], "relaxed_in": "r²SCAN", "starting_structure": "a guess, made by putting other elements into a known structure and scaling its cell"}, "ground_state": {"method": "r²SCAN", "program": "dft", "energy_above_hull_meV_per_atom": 130}, "notes_on_the_results": {"notes": ["By their coarse meshes of k-points, the list's energies can be several meV off.", "Spins are parallel out to 6.10 Å, and opposed in all of the Sc–Sc pairs at 9.28 Å and in none at 12.20 Å. The spins form alternating (100) layers, 6.2 Å apart.", "This is the lowest state found from five collinear starts. The list's distances and energies, per Sc, are from rougher runs with fewer k-points, on the structure relaxed from parallel spins. With the two compared states relaxed and with the full k-points, this state lies 23 meV per Sc below the state whose large Sc spins are parallel. The list leaves out the state without moments, which lies at +255."]}}